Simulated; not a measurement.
{"title": "Mg dissolved in Ti₂AlC", "series": ["Guests in Ti₂AlC, between the sites", "Guests in Ti₂AlC, on the Al site", "Guests in Ti₂AlC, on the Ti site", "Mg in conducting carbides, between the sites", "Mg in conducting carbides, on a metal's site"], "method": "Plane-wave PAW DFT in our DFT code, in a neutral periodic cell of the ideal crystal, of fixed size, at 0 K, with no zero-point energy or spin–orbit coupling. The learned potential PET-OMat-S 1.0 proposed starting structures, and gives none of the values. r²SCAN relaxed them with quicker settings: a 2×2×2 k-mesh, a smearing of 0.2 eV, coarser grids, larger cores for a host's late metals, and plane waves that fade out around 390 eV. r²SCAN's energies are single points at those structures, on a 6×6×5 mesh (interpolated from a coarser one) with that cutoff at 390 eV and a search for lower electronic and magnetic states, and are extrapolated from a smearing of 0.1 eV to none. PBEsol, RPBE and optB86b-vdW gave single points on the coarse mesh, with spin only where r²SCAN has moments and with those structures stretched to each one's own lattice, and take r²SCAN's correction for the mesh.", "definitions": "A solution energy is that of putting one guest atom in the crystal, and is positive where that costs energy. The guest comes from hexagonal close-packed Mg. A removed host atom joins its own pure element (hexagonal close-packed Ti; face-centred cubic Al; diamond), so energies for different sites aren't for one equilibrium. A relaxation volume is by how much the defect would swell the crystal at a fixed shape (which the bulk modulus also assumes), from the cell's pressure. The strain energy is roughly what that swelling would take off the solution energy, and hasn't been taken off.", "known_errors": "These solution energies haven't been checked against measurements. In tests, a final mesh 1.6 times as dense moved 9 solution energies by 0.03 eV on average (0.9% of their size, and 0.06 eV at most). Cells of twice the size moved 15 solution energies by 0.05 eV on average (1.4% of their size, and 0.19 eV at most). VASP in our DFT code's place moved 9 solution energies by 0.01 eV on average (0.3% of their size, and 0.03 eV at most).", "host": {"name": "Ti₂AlC", "structure": "layered MAX phase", "space_group": "P6_3/mmc (194)", "r²SCAN lattice constants, Å": [3.055, 3.055, 13.717], "r²SCAN bulk modulus, GPa": 147, "supercell": "128 sites, at least 12.22 Å from their images", "formation energy, eV per atom": {"r²SCAN": -0.83, "PBEsol": -0.77, "RPBE": -0.74, "optB86b-vdW": -0.77}, "r²SCAN mean Bader charges, e": {"Ti": 1.45, "Al": -0.82, "C": -2.07}}, "sites": {"on the Ti site": {"solution energy, eV": {"against pure Ti": {"r²SCAN": 2.51, "PBEsol": 2.62, "RPBE": 2.43, "optB86b-vdW": 2.47}}, "agreement": "r²SCAN, PBEsol, RPBE and optB86b-vdW put it from 2.43 to 2.62 eV, a spread of 8% of r²SCAN's value.", "in r²SCAN": {"guest's nearest atoms' distances, Å": {"C": [2.24, 2.24, 2.25], "Al": [2.89, 2.89, 2.9]}, "guest's Bader charge, e": 1.62, "guest's Bader volume, Å³": 5.3, "guest's moment, μB": 0.0, "relaxation volume, Å³": 3.5, "those distances in the perfect crystal, Å": {"C": [2.1, 2.1, 2.1]}, "guest's distance from the site, Å": 0.11, "largest move of a host atom, Å": 0.12, "strain energy of the fixed cell, eV": 0.0, "atoms around the guest (x y z from it, Å)": "C 1.58 -0.91 1.31; C -1.58 -0.91 1.31; C 0.00 1.83 1.31; Al 1.62 0.94 -2.21; Al -1.62 0.94 -2.21; Al 0.00 -1.87 -2.21; Ti -1.51 0.87 2.39; Ti 0.00 -1.74 2.39; Ti 1.51 0.87 2.39; Ti 1.54 -2.64 0.12; Ti -1.53 -2.64 0.12; Ti -3.06 -0.01 0.12; Ti -1.52 2.65 0.12; Ti 3.06 -0.01 0.12; Ti 1.52 2.65 0.12"}}, "on the Al site": {"solution energy, eV": {"against pure Al": {"r²SCAN": 1.23, "PBEsol": 1.23, "RPBE": 1.16, "optB86b-vdW": 1.24}}, "agreement": "r²SCAN, PBEsol, RPBE and optB86b-vdW put it from 1.16 to 1.24 eV, a spread of 7% of r²SCAN's value.", "in r²SCAN": {"guest's nearest atoms' distances, Å": {"Ti": [2.92, 2.92, 2.92, 2.92, 2.92, 2.92], "Al": [3.06, 3.06, 3.06, 3.06, 3.06, 3.06]}, "guest's moment, μB": 0.0, "relaxation volume, Å³": 5.1, "those distances in the perfect crystal, Å": {"Ti": [2.89, 2.89, 2.89, 2.89, 2.89, 2.89], "Al": [3.05, 3.05, 3.05, 3.05, 3.05, 3.05]}, "guest's distance from the site, Å": 0.0, "largest move of a host atom, Å": 0.04, "strain energy of the fixed cell, eV": 0.01, "atoms around the guest (x y z from it, Å)": "Ti -1.54 -0.89 -2.32; Ti 1.54 -0.89 -2.32; Ti 1.54 -0.89 2.32; Ti 0.00 1.78 -2.32; Ti -1.54 -0.89 2.32; Ti 0.00 1.78 2.32; Al -3.06 -0.02 0.00; Al 3.06 -0.02 0.00; Al -1.52 2.66 0.00; Al 1.52 2.66 0.00; Al 1.54 -2.65 0.00; Al -1.54 -2.65 0.00"}}, "added, as an interstitial": {"solution energy, eV": {"r²SCAN": 1.9, "PBEsol": 1.96, "RPBE": 1.88, "optB86b-vdW": 1.88}, "agreement": "r²SCAN, PBEsol, RPBE and optB86b-vdW put it from 1.88 to 1.96 eV, a spread of 4% of r²SCAN's value.", "in r²SCAN": {"form": "The guest is on a site of Al, 0.05 Å from its centre. Empty or shared sites: Al (3.0 Å from the guest), Al (5.3 Å from the guest), Al (6.1 Å from the guest). An atom of Al (2.9 Å from the guest) lies off the sites, 2.4 Å from an atom of Al. An atom of Al (4.6 Å from the guest) lies off the sites, 2.4 Å from an atom of Al. An atom of Al (5.2 Å from the guest) lies off the sites, 2.4 Å from an atom of Al. An atom of Al (5.4 Å from the guest) lies off the sites, 2.41 Å from an atom of Al.", "guest's nearest atoms' distances, Å": {"Al": [2.86, 2.87, 2.99, 3.07, 3.1, 3.13], "Ti": [2.91, 2.91, 2.93, 2.93, 2.97, 2.97]}, "guest's moment, μB": 0.0, "relaxation volume, Å³": 17.1, "atoms around the guest (x y z from it, Å)": "Al 1.39 -2.49 0.00; Al -2.06 2.00 0.00; Ti -1.51 0.80 2.36; Ti -1.51 0.80 -2.36; Ti 1.57 0.84 2.32; Ti 1.57 0.84 -2.32; Ti 0.02 -1.81 -2.35; Ti 0.02 -1.81 2.35; Al 1.66 2.49 0.00; Al -1.48 -2.69 0.00; Al 3.10 -0.04 0.00; Al -3.12 -0.32 0.00", "strain energy of the fixed cell, eV": 0.08}}}, "run_times": ["r²SCAN relaxation of the perfect supercell, in our DFT code (128 atoms): 74 s on 16 vCPUs (AMD EPYC).", "r²SCAN single points at the full cutoff, on the fine mesh with a search for lower electronic states, and on the coarse mesh, in our DFT code (128 atoms): 352 s on 32 vCPUs (AMD EPYC).", "single points in PBEsol, RPBE, optB86b-vdW, in our DFT code (128 atoms): 175 s on 8 vCPUs (AMD EPYC).", "relaxations of a reference crystal or molecule in each functional, in our DFT code, 10 runs (1 to 8 atoms): 4 to 49 s each on 8 vCPUs (AMD EPYC, Intel Xeon).", "a search for single sites' forms with the learned potential PET-OMat-S 1.0, which only proposes structures, 2 runs (128 atoms): 80 to 89 s each on 4 vCPUs (AMD EPYC).", "r²SCAN relaxations of one site, in our DFT code, 2 runs (128 atoms): 92 to 130 s each on 8 vCPUs (AMD EPYC 9755).", "r²SCAN single points at the full cutoff, on the fine mesh with a search for lower electronic states, and on the coarse mesh, in our DFT code, 8 runs (128 to 129 atoms): 30 to 63 s each on one H100.", "single points in PBEsol, RPBE, optB86b-vdW, in our DFT code, 3 runs (128 to 129 atoms): 12 to 56 s each on one H100.", "a search for forms and paths with the learned potential PET-OMat-S 1.0, which only proposes structures, 2 runs (129 atoms): 1,218 to 1,230 s each on 8 vCPUs (Intel Xeon).", "a stretch of the search for the lowest path, which is many r²SCAN relaxations and elastic bands, in our DFT code (129 atoms): 885 s on one H100."]}